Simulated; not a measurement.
{"property": "how strain changes a point defect's energies", "host": "polar Hf0.5Zr0.5O2 with its cations ordered", "formula": "HfZrO4", "defect": "C on a site of O paired with Si on a site of Hf", "symbol": "C_O–Si_Hf", "method": "Plane-wave PAW DFT, in a supercell of 144 sites with one k-point away from Γ, Gaussian smearing of 0.01 eV and no symmetry, at 0 K and without vibrations, dispersion or spin–orbit coupling. Each charge starts from its own lowest site, structure and spin, which a search of many sites, rebonded shapes and random moves had found in r²SCAN and HSE06, without strain and with an older build. HSE06 relaxed the atoms to 0.005 eV/Å without strain, and to 0.01 at each strain of the series. DD-r²SCAN and r²SCAN each moved the atoms again, without strain. Each method has its own lattice and elastic constants, and its cutoff's middle is 510 eV in HSE06, 570 eV in DD-r²SCAN and 570 eV in r²SCAN. DD-r²SCAN is a dielectric-dependent global hybrid on r²SCAN, whose 20.5% of exact exchange is the inverse of r²SCAN's optical permittivity. Each relaxed cell was searched for lower electronic states, with an open shell's net spin held. A strained one starts from the unstrained structure and magnetic order, so another form may come lower under strain. Dipoles come from the stress less the perfect supercell's, averaged over the defect's own symmetry. Charged formation energies have Kumagai and Oba's correction, with r²SCAN's static permittivity and its slope in the strain. Their dipoles take the band edge's own slope, in place of the program's estimated offset.", "known_error": "Against measurements, and as a share of their mean size, HSE06 missed the volumes of 12 dopants in Si, Ge, GaAs and diamond by 20% on average, the pressure shifts of 16 levels in Si, Ge, GaAs and InP by 19%, and the traceless dipoles of 6 defects in Si and diamond by 26%, with every clear sign right. Most of those levels' shifts are largely the band's own. No other host was checked, and so no oxide or nitride.", "definitions": "Strain and stress are positive in tension. The conventional cell's a lies along x and its b in the plane of x and y, and tensors are listed as xx, yy, zz, yz, xz and xy. The elastic dipole is minus the formation energy's slope in the strain, with the atoms' chemical potentials fixed. The relaxation volume is that energy's slope in the pressure, where 1 Å³ is 6.24 meV/GPa. It's the crystal's change of volume at a fixed number of sites. An atom's listed neighbours are only its nearest, and may leave out bonds that are over about a tenth longer. A charged defect's values depend on where its electrons go, and have the Fermi level tied to the valence band's top unless they name the conduction band. Where a strain splits either edge, dipoles and slopes take its mean, while the series takes the highest valence state and the lowest conduction one. Under biaxial strain the crystal is a film on the named plane with a free face, and under uniaxial stress a bar along the named direction with free sides, both by linear elasticity. The values hold only for the printed form and its copies under the host's symmetry. Any form on an unlike site or along an unlike bond wasn't strained, though it can lie close in energy and have slopes of the other sign.", "notes": ["By the search it can also take the charge +4 and +6, at which it wasn't strained.", "All the methods share a supercell and k-point that needn't have the host's symmetry. Where an unpaired electron has nearly equal orbitals to choose from, that can pick one or turn the dipole.", "At a biaxial strain of +1% in HSE06, the charge +2 may have changed its form, as an atom moved 0.35 Å.", "At a biaxial strain of +2% in HSE06, the charge +2 may have changed its form, as an atom moved 0.38 Å."], "host_crystal": {"space_group": "Pc", "a_b_c_Å": {"HSE06": [5.256, 5.046, 5.072], "DD-r²SCAN": [5.242, 5.034, 5.059], "r²SCAN": [5.265, 5.051, 5.078]}, "β_in_HSE06_degrees": 90.2, "volume_per_atom_Å3": {"HSE06": 11.21, "DD-r²SCAN": 11.13, "r²SCAN": 11.25}, "bulk_modulus_GPa": {"HSE06": 215, "DD-r²SCAN": 227, "r²SCAN": 214}, "elastic_constants_in_HSE06_GPa": {"C11": 370, "C12": 141, "C13": 105, "C22": 415, "C23": 132, "C25": 3, "C33": 406, "C35": 3, "C44": 95, "C46": -2, "C55": 88, "C66": 130}, "band_gap_eV": {"HSE06": 5.63, "DD-r²SCAN": 6.36, "r²SCAN": 4.47}, "gap_under_pressure_meV_per_GPa": {"HSE06": 10.9, "DD-r²SCAN": 13.5, "r²SCAN": 13.0}, "dipole_to_add_per_unit_charge_for_the_conduction_band_in_HSE06_eV": [-0.3, 3.6, 4.3, 0.0, 0.6, 0.0]}, "states": [{"charge": 2, "net_spin_μB": 0, "structure_in_HSE06": {"point_group_within_0.1_Å": "1", "in_words": "One Si has 4 O at 1.68 to 1.90 Å and 1 C at 1.88 Å, and lies 0.57 Å from a site of Hf, which in the perfect crystal has 7 neighbours at a mean 2.15 Å. One C lies between the sites, with 2 O at 1.44 to 1.47 Å and 1 Si at 1.88 Å. A site of O, which in the perfect crystal has 4 neighbours at a mean 2.19 Å, is empty, with 1 Zr at 2.25 Å, 1 Hf at 2.31 Å, 1 Zr at 2.40 Å and 1 Si at 2.53 Å from its middle. The host's other largest moves are O by 0.39 Å.", "nearest_atoms_Å": ["Si 0.44 -0.53 -1.21", "C 0.49 -0.02 0.59", "O 0.88 -1.14 1.40", "O 1.67 0.86 0.69", "O -0.41 -1.96 -1.48", "O 1.36 0.76 -1.93", "O 2.00 -1.44 -1.38", "O -1.07 0.46 -1.78", "Zr 0.20 1.96 1.96", "Hf -2.19 1.98 -0.70", "Zr -2.56 -0.54 1.99"]}, "Bader_charges_and_volumes_in_HSE06": "Si +3.19 e and 3.2 Å³; C -0.16 e and 11.0 Å³; the perfect host's Hf +2.78 e and 9.7 Å³; the perfect host's O -1.38 e and 11.9 Å³; the perfect host's Zr +2.74 e and 9.8 Å³", "elastic_dipole_eV": {"HSE06": [-1.0, -11.1, 3.0, -1.9, -0.3, 3.1], "DD-r²SCAN": [-2.2, -11.6, 2.2, -1.9, -0.2, 3.2], "r²SCAN": [-1.4, -10.2, 2.4, -1.9, -0.2, 3.1]}, "relaxation_volume_Å3": {"HSE06": -1.8, "DD-r²SCAN": -2.4, "r²SCAN": -2.0}, "relaxation_volume_with_the_Fermi_level_at_the_conduction_band_Å3": {"HSE06": 1.7, "DD-r²SCAN": 2.0, "r²SCAN": 2.2}, "slopes_of_the_formation_energy": {"meV_per_%_of_biaxial_strain": {"(0 0 1)": {"HSE06": 138, "DD-r²SCAN": 151, "r²SCAN": 131}}, "meV_per_%_of_strain_under_uniaxial_stress": {"[1 0 0]": {"HSE06": -17, "DD-r²SCAN": -10, "r²SCAN": -12}}}}, {"charge": 1, "net_spin_μB": 1, "structure_in_HSE06": {"point_group_within_0.04_Å": "1", "in_words": "One Si has 3 O at 1.65 to 1.69 Å and 1 C at 1.85 Å, and lies 0.79 Å from a site of Hf, which in the perfect crystal has 7 neighbours at a mean 2.15 Å. One C lies between the sites, with 1 O at 1.43 Å and 1 Si at 1.85 Å. A site of O, which in the perfect crystal has 3 neighbours at a mean 2.11 Å, is empty, with 1 Zr at 2.16 Å, 1 Hf at 2.29 Å and 1 Si at 2.45 Å from its middle. The largest moments, in μB, are 0.60 on C and 0.10 on O.", "nearest_atoms_Å": ["Si 0.26 0.95 0.98", "C 0.37 -0.18 -0.48", "O 1.79 -0.24 -0.66", "O -1.03 1.85 1.44", "O 0.72 -0.01 2.25", "O 1.47 2.08 1.35", "Zr 0.02 -1.70 -2.36", "Hf -2.49 -1.82 0.28"]}, "Bader_charges_and_volumes_in_HSE06": "Si +3.15 e and 3.5 Å³; C -0.76 e and 15.0 Å³", "elastic_dipole_eV": {"HSE06": [4.2, 2.4, 9.4, -5.3, -2.7, 1.3], "DD-r²SCAN": [4.0, 2.4, 9.5, -5.3, -2.6, 1.3], "r²SCAN": [4.2, 2.9, 9.3, -5.0, -2.6, 1.2]}, "relaxation_volume_Å3": {"HSE06": 4.1, "DD-r²SCAN": 3.9, "r²SCAN": 4.2}, "relaxation_volume_with_the_Fermi_level_at_the_conduction_band_Å3": {"HSE06": 5.8, "DD-r²SCAN": 6.1, "r²SCAN": 6.3}, "slopes_of_the_formation_energy": {"meV_per_%_of_biaxial_strain": {"(0 0 1)": {"HSE06": -11, "DD-r²SCAN": -7, "r²SCAN": -15}}, "meV_per_%_of_strain_under_uniaxial_stress": {"[1 0 0]": {"HSE06": -19, "DD-r²SCAN": -16, "r²SCAN": -16}}}}, {"charge": -2, "net_spin_μB": 0, "structure_in_HSE06": {"point_group_within_0.1_Å": "1", "in_words": "One C has 1 Si at 1.82 Å, 2 Zr at 2.16 to 2.23 Å and 1 Hf at 2.29 Å, and lies 0.42 Å from a site of O, which in the perfect crystal has 4 neighbours at a mean 2.19 Å. One Si has 3 O at 1.68 to 1.70 Å and 1 C at 1.82 Å, and lies 0.68 Å from a site of Hf, which in the perfect crystal has 7 neighbours at a mean 2.15 Å. The host's other largest moves are O by 0.38 Å, O by 0.37 Å, O by 0.37 Å and O by 0.36 Å.", "nearest_atoms_Å": ["Si -0.25 -0.77 0.41", "C 0.24 0.77 -0.42", "O -1.46 -1.78 -0.13", "O 1.06 -1.60 -0.27", "O -0.09 -1.24 2.04", "Zr -0.94 1.98 -1.76", "Zr 1.59 -0.23 -1.90", "Hf 1.88 1.99 0.62", "O 0.72 1.27 2.17", "O -2.50 0.95 -0.79"]}, "Bader_charges_and_volumes_in_HSE06": "C -2.18 e and 16.2 Å³; Si +3.12 e and 3.8 Å³", "elastic_dipole_eV": {"HSE06": [9.3, 16.4, 11.5, 3.3, 0.2, -6.2], "DD-r²SCAN": [9.8, 17.6, 12.6, 3.5, -0.2, -6.5], "r²SCAN": [9.5, 16.8, 12.0, 3.4, -0.2, -6.2]}, "relaxation_volume_Å3": {"HSE06": 9.0, "DD-r²SCAN": 9.2, "r²SCAN": 9.3}, "relaxation_volume_with_the_Fermi_level_at_the_conduction_band_Å3": {"HSE06": 5.5, "DD-r²SCAN": 4.9, "r²SCAN": 5.2}, "slopes_of_the_formation_energy": {"meV_per_%_of_biaxial_strain": {"(0 0 1)": {"HSE06": -190, "DD-r²SCAN": -198, "r²SCAN": -191}}, "meV_per_%_of_strain_under_uniaxial_stress": {"[1 0 0]": {"HSE06": -27, "DD-r²SCAN": -23, "r²SCAN": -23}}}}], "levels": [{"transition": "(+2/+1)", "notes": ["These charges' lowest forms are different centres, on unlike sites, along unlike axes or with their parts exchanged. So this level and its shifts hold only if the defect can move from one to the other."], "above_the_valence_band_eV": {"HSE06": 3.45, "DD-r²SCAN": 3.63, "r²SCAN": 2.49}, "growth_of_its_distance_from_the_valence_band_meV_per_GPa": {"HSE06": 37, "DD-r²SCAN": 39, "r²SCAN": 39}, "growth_of_its_distance_from_the_conduction_band_meV_per_GPa": {"HSE06": -26, "DD-r²SCAN": -26, "r²SCAN": -26}}, {"transition": "(+1/-2)", "notes": ["These charges' lowest forms are different centres, on unlike sites, along unlike axes or with their parts exchanged. So this level and its shifts hold only if the defect can move from one to the other."], "above_the_valence_band_eV": {"HSE06": 3.52, "DD-r²SCAN": 3.93, "r²SCAN": 2.71}, "growth_of_its_distance_from_the_valence_band_meV_per_GPa": {"HSE06": 10, "DD-r²SCAN": 11, "r²SCAN": 11}, "growth_of_its_distance_from_the_conduction_band_meV_per_GPa": {"HSE06": 1, "DD-r²SCAN": 2, "r²SCAN": 2}}], "agreement_of_the_methods": "Each of the defect's volumes and slopes has 3 methods. Of the 15 that aren't close to zero, they agree on every sign, and their range is a median 11% of the largest size. They agree on the order of the charges' volumes.", "series_in_HSE06": {"hydrostatic_pressure": {"volume_change_%": [-1.5, 0.0, 1.5], "pressure_GPa": [3.38, 0.0, -3.06], "band_gap_eV": [5.668, 5.627, 5.598], "charge_+2": {"change_in_formation_energy_meV": [-50, 0, 15], "the_same_at_the_conduction_band_meV": [32, 0, -42], "mean_distance_from_Si_to_its_3_nearest_O_Å": [1.747, 1.747, 1.739], "mean_distance_from_C_to_its_2_nearest_O_Å": [1.451, 1.454, 1.457]}, "charge_+1": {"change_in_formation_energy_meV": [78, 0, -93], "the_same_at_the_conduction_band_meV": [119, 0, -121], "mean_distance_from_Si_to_its_3_nearest_O_Å": [1.664, 1.665, 1.667], "mean_distance_from_C_to_its_1_nearest_O_Å": [1.429, 1.43, 1.431]}, "charge_-2": {"change_in_formation_energy_meV": [181, 0, -178], "mean_distance_from_C_to_its_1_nearest_Si_Å": [1.814, 1.818, 1.823], "mean_distance_from_Si_to_its_3_nearest_O_Å": [1.689, 1.69, 1.691]}, "(+2/+1)_between_different_centres_above_the_valence_band_eV": [3.579, 3.451, 3.343], "(+1/-2)_between_different_centres_above_the_valence_band_eV": [3.556, 3.521, 3.493], "notes": ["At -1.5%, the two levels of the charge +1 are in reverse order, so these forms give it no stable range there, though another of its centres might."]}, "biaxial_strain_on_(0 0 1)": {"strain_%": [-2.0, -1.0, 0.0, 1.0, 2.0], "stress_GPa": [-10.21, -4.89, 0.0, 4.36, 8.01], "volume_change_per_unit_strain": 1.42, "band_gap_eV": [5.648, 5.638, 5.627, 5.625, 5.643], "rise_of_the_valence_top_beyond_its_mean_slope_meV": [0, -1, 0, -4, -19], "charge_+2": {"change_in_formation_energy_meV": [-340, -156, 0, 22, -84], "the_same_at_the_conduction_band_meV": [-298, -133, 0, 19, -52], "mean_distance_from_Si_to_its_3_nearest_O_Å": [1.741, 1.745, 1.747, 1.66, 1.656], "mean_distance_from_C_to_its_2_nearest_O_Å": [1.447, 1.45, 1.454, 1.467, 1.473]}, "charge_+1": {"change_in_formation_energy_meV": [-21, 0, 0, -26, -83], "the_same_at_the_conduction_band_meV": [1, 12, 0, -28, -67], "mean_distance_from_Si_to_its_3_nearest_O_Å": [1.66, 1.663, 1.665, 1.667, 1.667], "mean_distance_from_C_to_its_1_nearest_O_Å": [1.426, 1.427, 1.43, 1.432, 1.434]}, "charge_-2": {"change_in_formation_energy_meV": [320, 177, 0, -197, -404], "mean_distance_from_C_to_its_1_nearest_Si_Å": [1.812, 1.815, 1.818, 1.821, 1.822], "mean_distance_from_Si_to_its_3_nearest_O_Å": [1.689, 1.689, 1.69, 1.691, 1.69]}, "(+2/+1)_between_different_centres_above_the_valence_band_eV": [3.771, 3.607, 3.451, 3.403, 3.453], "(+1/-2)_between_different_centres_above_the_valence_band_eV": [3.635, 3.58, 3.521, 3.464, 3.414], "notes": ["At -2%, -1% and +2%, the two levels of the charge +1 are in reverse order, so these forms give it no stable range there, though another of its centres might."]}, "uniaxial_stress_along_[1 0 0]": {"strain_%": [-1.0, 0.0, 1.0], "stress_GPa": [-3.24, 0.0, 2.98], "volume_change_per_unit_strain": 0.55, "band_gap_eV": [5.607, 5.627, 5.648], "charge_+2": {"change_in_formation_energy_meV": [9, 0, -28], "the_same_at_the_conduction_band_meV": [-30, 0, 14], "mean_distance_from_Si_to_its_3_nearest_O_Å": [1.75, 1.747, 1.74], "mean_distance_from_C_to_its_2_nearest_O_Å": [1.453, 1.454, 1.456]}, "charge_+1": {"change_in_formation_energy_meV": [14, 0, -24], "the_same_at_the_conduction_band_meV": [-5, 0, -3], "mean_distance_from_Si_to_its_3_nearest_O_Å": [1.665, 1.665, 1.666], "mean_distance_from_C_to_its_1_nearest_O_Å": [1.428, 1.43, 1.431]}, "charge_-2": {"change_in_formation_energy_meV": [18, 0, -32], "mean_distance_from_C_to_its_1_nearest_Si_Å": [1.818, 1.818, 1.818], "mean_distance_from_Si_to_its_3_nearest_O_Å": [1.689, 1.69, 1.691]}, "(+2/+1)_between_different_centres_above_the_valence_band_eV": [3.457, 3.451, 3.455], "(+1/-2)_between_different_centres_above_the_valence_band_eV": [3.523, 3.521, 3.519]}}, "run_times": ["HSE06 relaxation and search for lower states of the perfect supercell, in the DFT code (144 atoms): 38 s on one H100.", "HSE06 relaxation and search for lower states, in the DFT code, 3 runs (144 atoms): 37 to 46 s each on one H100.", "HSE06 relaxations and searches for lower states under strain of the perfect supercell, in the DFT code, 2 runs (144 atoms): 71 to 140 s each on one H200.", "HSE06 relaxations and searches for lower states under strain of the perfect supercell, in the DFT code (144 atoms): 72 s on one H100.", "HSE06 relaxations and searches for lower states under strain, in the DFT code, 3 runs (144 atoms): 240 to 278 s each on one H100.", "DD-r²SCAN relaxation and search for lower states of the perfect supercell, in the DFT code (144 atoms): 51 s on one H100.", "DD-r²SCAN relaxation and search for lower states, in the DFT code, 3 runs (144 atoms): 43 to 52 s each on one H100.", "r²SCAN relaxation and search for lower states of the perfect supercell, in the DFT code (144 atoms): 185 s on 8 vCPUs (AMD EPYC).", "r²SCAN relaxation and search for lower states, in the DFT code, 3 runs (144 atoms): 501 to 1,273 s each on 8 vCPUs (AMD EPYC, Intel Xeon)."]}